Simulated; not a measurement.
{"material": "P-1 HfZrO₄(001) [baddeleyite (001)] on Cmc2₁ Rb₂S₃(010)", "family": "junctions of semiconductors and insulators", "design": {"substrate": "Rb2S3", "film": "HfZrO4", "fit": 1}, "method": "One abrupt interface between two stoichiometric slabs in vacuum, at 0 K, with the film strained to the substrate. Indices are on the axes of each space group's standard setting. Each crystal was relaxed beforehand in r²SCAN+rVV10 in VASP. The learned potential PET-MAD ranked its faces and endings, and with D3 chose the arrangement, and but for magnetic metals and some other magnets set the film's thinning and inner displacements and each slab's far face, which DFT holds as they are. r²SCAN+rVV10 in our DFT code (PAW, 480 eV, dipole correction) relaxed up to 6 Å on each side of the interface, and the same atoms of each slab alone, for up to three pairs of endings. The values are those of the pair with the highest work of separation less the cost of its two cuts, which is the potential's less what the bare slabs gain in DFT. Band edges are those of the unstrained bulk crystals in HSE06, plus any spin–orbit shift from r²SCAN in VASP, lined up by the atoms' potentials in each slab's middle, and followed to the interface along any field there.", "check_against_measurements": {"summary": "The valence offsets were compared with published measurements on 103 pairs, whatever face was measured, and the conduction offsets on 40, many of them derived from measured gaps. They were 0.91 and 0.93 eV off (root mean square). Half of the valence offsets were within 0.38 eV, but 19 missed by over 1 eV, and the worst by 3.9 eV. Sorted afterwards, those with a face that is said to be made neutral by a partly filled plane, or with a warning of a field, did no better than predicting no change, and those with a gap of over 6 eV were about 1.2 eV off. The work and the dipole are unchecked. About a fifth of the library was added after this comparison: most of its magnets, ordered alloys and semimetals, every crystal of over 24 atoms, and those with Pr, Nd or a noble gas.", "properties": {"valence offset": {"bar": "missed, with a mean error in a change of 0.92 eV, against a bar of 0.35 and 1.76 for predicting no change", "least_change_taken_as_resolved": "0.95 eV"}, "conduction offset": {"bar": "missed, with a mean error in a change of 0.70 eV, against a bar of 0.35 and 1.42 for predicting no change", "least_change_taken_as_resolved": "0.95 eV"}}}, "warnings": ["HfZrO₄ is a small ordered cell, which stands for a crystal whose mixed atoms are usually disordered. Its gap and band edges may differ from a random one's by a few tenths of an eV.", "Nothing tests how far the two crystals would react in time, or whether this interface could be grown. Other faces, endings or oxygen contents can give very different values."], "caution": "Some of these results are doubtful; see the notes after them.", "substrate": {"formula": "Rb2S3", "space_group": "Cmc2_1", "lattice_lengths_A": [7.463, 10.368, 7.638], "face": "(010)", "cells_in_the_ending": 1, "outer_planes_before_relaxing": "S, S₂ at 0.5 Å, Rb at 1.0 Å, Rb at 1.4 Å", "on_the_relaxed_bare_face": "each element's outermost atom lies at a depth of 0.0 Å for S and 0.8 Å for Rb", "hse06_gap_eV": 2.4, "r2scan_rvv10_gap_without_spin_orbit_coupling_eV": 1.59, "spin_orbit_coupling_included": true, "bare_ionisation_energy_eV": 5.3, "bare_electron_affinity_eV": 2.91}, "film": {"formula": "HfZrO4", "space_group": "P-1", "lattice_lengths_A": [5.118, 5.194, 5.295], "face": "(001)", "cells_in_the_ending": 1, "outer_planes_before_relaxing": "O, HfO at 0.8 Å, ZrO at 1.5 Å, O₂ at 2.5 Å (the cut goes through a plane of O₂, and leaves it partly filled, with O)", "on_the_relaxed_bare_face": "each element's outermost atom lies at a depth of 0.0 Å for O, 0.8 Å for Zr and 0.9 Å for Hf", "note": "The lattice lengths are the unstrained crystal's, and the bare levels the strained film's.", "hse06_gap_eV": 5.37, "r2scan_rvv10_gap_without_spin_orbit_coupling_eV": 4.29, "spin_orbit_coupling_included": true, "bare_ionisation_energy_eV": 8.33, "bare_electron_affinity_eV": 2.97}, "fit": "2 cells of HfZrO₄(001) on 1 of Rb₂S₃(010), with [1-10] along [100], in 57.0 Å² and 136 atoms; the film is strained by +4.9% and +2.2% in the plane and −2.9% along its normal", "values": {"valence_offset_eV": -2.16, "conduction_offset_eV": 0.82, "work_of_separation_J_per_m2": 1.11, "shortest_distance_across_A": 2.65, "interface_dipole_eV": 0.88, "alignment": "straddling (type I), with the lower conduction edge in Rb₂S₃ and the higher valence edge in Rb₂S₃"}, "standard_errors": {}, "definitions": {"valence_offset_eV": "The film's valence edge less the substrate's.", "conduction_offset_eV": "The film's conduction edge less the substrate's.", "work_of_separation_J_per_m2": "The energy to part the interface into two relaxed slabs, with the film still strained.", "shortest_distance_across_A": "The shortest distance between an atom of the substrate and one of the film.", "interface_dipole_eV": "How far joining raises the film's levels against the substrate's, from where a common vacuum level puts them."}, "search": ["the learned potential PET-MAD, with D3's dispersion, relaxed 64 placings of 4 pairs of endings, and has a work of separation of 1.14 J/m² for this one", "Rb₂S₃ ends, before relaxing and in one cell of its face, in S, S₂ at 0.5 Å, Rb at 1.0 Å, Rb at 1.4 Å", "HfZrO₄ ends, before relaxing and in one cell of its face, in O, HfO at 0.8 Å, ZrO at 1.5 Å, O₂ at 2.5 Å (the cut goes through a plane of O₂, and leaves it partly filled, with O)", "HfZrO₄'s indices are on its ordered cell's axes, and its (001) is the (001) face of its parent baddeleyite"], "other_endings": ["in the same DFT with HfZrO₄ ending in O, ZrO at 0.8 Å, HfO at 1.6 Å, O₂ at 2.5 Å (the cut goes through a plane of O₂, and leaves it partly filled, with O), which ranks 0.09 J/m² behind: valence offset −1.46 eV, conduction offset +1.51 eV, dipole +1.51 eV and work of separation 0.77 J/m², with a bare ionisation energy of 8.28 eV for HfZrO₄ and O–Rb nearest across (its joined cell's furthest atom, of S, moved 1.12 Å)", "in the same DFT with Rb₂S₃ ending in Rb, Rb at 0.3 Å, S₂ at 0.9 Å, S at 1.4 Å and HfZrO₄ ending in O, ZrO at 0.8 Å, HfO at 1.6 Å, O₂ at 2.5 Å (the cut goes through a plane of O₂, and leaves it partly filled, with O), which ranks 0.18 J/m² behind: valence offset −2.53 eV, conduction offset +0.44 eV, dipole +2.32 eV and work of separation 0.65 J/m², with a bare ionisation energy of 3.43 eV for Rb₂S₃, a bare ionisation energy of 8.28 eV for HfZrO₄ and Zr–S nearest across (its joined cell's furthest atom, of S, moved 1.33 Å; less sure, for a rearranged joined cell)"], "bonding": "shortest distance across 2.65 Å (Hf–S, the film's atom first); contacts within 1.17 times their covalent radii and 0.7 Å of both atoms' shortest: Hf–S 1.8 per nm² at 2.65 Å, O–Rb 8.8 per nm² at 2.66–3.19 Å, Zr–S 3.5 per nm² at 2.71–2.86 Å", "structure": {"cell_A": [[7.463, 0.0, 0.0], [0.0, 7.638, 0.0], [0.0, 0.0, 53.76]], "symbols": "S S S Rb Rb Rb Rb S S S S S S Rb Rb Rb Rb S S S S S S Rb Rb Rb Rb S S S S S S Rb Rb Rb Rb S S S O O Hf Zr O O O O Zr Hf O O O O Hf Zr O O O O Zr Hf O O O O Hf Zr O O O O Zr Hf O O O O Hf Zr O O O O Zr Hf O O O O Hf Zr O O O O Zr Hf O O O O Hf Zr O O O O Zr Hf O O O O Hf Zr O O O O Zr Hf O O O O Hf Zr O O O O Zr Hf O O", "substrate_atoms": 40, "positions_from_the_learned_potential_A": [[0.03, 2.2, 6.57], [1.71, 1.13, 7.13], [5.76, 1.18, 7.1], [7.45, 5.98, 7.41], [3.71, 3.55, 8.05], [3.74, 7.64, 9.51], [0.0, 2.09, 9.77], [5.78, 5.04, 10.24], [1.68, 5.05, 10.25], [7.46, 6.2, 10.7], [3.73, 2.42, 11.72], [5.4, 1.25, 12.17], [2.06, 1.25, 12.17], [3.73, 5.95, 12.77], [0.0, 3.84, 13.11], [0.0, 0.02, 14.59], [3.73, 2.13, 14.94], [2.06, 5.07, 15.53], [5.4, 5.07, 15.53], [3.73, 6.24, 15.98], [0.0, 2.42, 16.9], [1.67, 1.25, 17.35], [5.79, 1.25, 17.35], [0.0, 5.95, 17.95], [3.73, 3.84, 18.29], [3.73, 0.02, 19.78], [0.0, 2.13, 20.12], [5.79, 5.07, 20.72], [1.67, 5.07, 20.72], [7.46, 6.24, 21.18], [3.71, 2.42, 22.08], [5.4, 1.27, 22.53], [2.04, 1.25, 22.53], [3.78, 6.0, 23.08], [7.43, 3.81, 23.47], [0.01, 0.05, 25.19], [3.64, 2.15, 25.39], [2.17, 4.99, 25.72], [5.48, 5.19, 25.92], [3.75, 6.24, 26.32], [1.12, 0.21, 47.19], [1.31, 3.93, 46.88], [1.13, 6.04, 46.36], [4.96, 5.89, 46.18], [2.99, 5.96, 45.68], [6.87, 5.53, 45.34], [1.07, 7.26, 44.62], [4.93, 6.61, 44.13], [2.91, 6.88, 43.75], [6.87, 6.74, 43.45], [2.7, 4.94, 43.13], [7.19, 4.78, 42.55], [1.38, 6.97, 42.16], [5.92, 6.8, 41.49], [1.66, 5.01, 41.29], [5.64, 4.79, 40.86], [3.62, 5.3, 40.64], [0.11, 4.46, 39.89], [1.6, 6.6, 39.7], [5.55, 5.76, 38.95], [3.53, 6.27, 38.74], [0.04, 6.05, 38.31], [6.98, 0.44, 38.11], [0.35, 4.09, 37.36], [1.98, 6.31, 37.16], [6.54, 6.15, 36.42], [2.29, 4.36, 36.22], [6.26, 4.14, 35.79], [0.51, 0.83, 35.57], [0.73, 3.81, 34.82], [2.22, 5.95, 34.63], [6.17, 5.11, 33.88], [0.42, 1.8, 33.67], [0.66, 5.4, 33.24], [0.14, 7.43, 33.04], [1.0, 3.44, 32.33], [2.62, 5.65, 32.05], [7.18, 5.49, 31.36], [6.66, 7.51, 31.15], [6.97, 3.48, 30.76], [1.15, 0.15, 30.53], [1.41, 3.22, 29.83], [2.87, 5.29, 29.42], [6.84, 4.47, 28.83], [1.03, 0.96, 28.52], [1.26, 4.55, 28.17], [0.82, 6.74, 27.86], [5.54, 0.81, 26.85], [4.85, 4.03, 47.19], [5.04, 0.11, 46.88], [4.86, 2.22, 46.36], [1.23, 2.07, 46.18], [6.72, 2.14, 45.68], [3.14, 1.71, 45.34], [4.8, 3.44, 44.62], [1.2, 2.79, 44.13], [6.64, 3.06, 43.75], [3.14, 2.92, 43.45], [6.43, 1.12, 43.13], [3.46, 0.97, 42.55], [5.11, 3.15, 42.16], [2.19, 2.98, 41.49], [5.4, 1.19, 41.29], [1.91, 0.97, 40.86], [7.35, 1.48, 40.64], [3.84, 0.64, 39.89], [5.33, 2.78, 39.7], [1.82, 1.94, 38.95], [7.26, 2.45, 38.74], [3.78, 2.23, 38.31], [3.25, 4.26, 38.11], [4.08, 0.27, 37.36], [5.71, 2.49, 37.16], [2.81, 2.33, 36.42], [6.02, 0.54, 36.22], [2.53, 0.32, 35.79], [4.24, 4.65, 35.57], [4.46, 7.63, 34.82], [5.95, 2.13, 34.63], [2.44, 1.29, 33.88], [4.15, 5.62, 33.67], [4.4, 1.58, 33.24], [3.87, 3.61, 33.04], [4.71, 7.25, 32.28], [6.35, 1.84, 32.09], [3.52, 1.67, 31.29], [2.98, 3.71, 31.12], [3.16, 7.27, 30.68], [4.93, 4.04, 30.52], [5.11, 7.0, 29.69], [6.66, 1.55, 29.58], [3.02, 0.63, 28.79], [4.86, 4.96, 28.6], [4.91, 1.34, 28.5], [4.22, 3.19, 28.05], [1.11, 2.63, 27.31]], "relaxed_positions_A": [[0.03, 2.2, 6.57], [1.71, 1.13, 7.13], [5.76, 1.18, 7.1], [7.45, 5.98, 7.41], [3.71, 3.55, 8.05], [3.74, 7.64, 9.51], [0.0, 2.09, 9.77], [5.78, 5.04, 10.24], [1.68, 5.05, 10.25], [7.46, 6.2, 10.7], [3.73, 2.42, 11.72], [5.4, 1.25, 12.17], [2.06, 1.25, 12.17], [3.73, 5.95, 12.77], [0.0, 3.84, 13.11], [0.0, 0.02, 14.59], [3.73, 2.13, 14.94], [2.06, 5.07, 15.53], [5.4, 5.07, 15.53], [3.73, 6.24, 15.98], [0.0, 2.42, 16.9], [1.67, 1.25, 17.35], [5.79, 1.25, 17.35], [0.0, 5.95, 17.95], [3.73, 3.84, 18.29], [3.73, 0.02, 19.78], [0.0, 2.13, 20.12], [5.79, 5.07, 20.72], [1.67, 5.07, 20.72], [7.46, 6.25, 21.17], [3.7, 2.42, 22.12], [5.39, 1.27, 22.56], [2.04, 1.23, 22.57], [3.77, 6.0, 23.07], [7.44, 3.82, 23.43], [-0.03, 0.09, 25.17], [3.61, 2.17, 25.41], [2.14, 5.02, 25.71], [5.48, 5.18, 25.96], [3.74, 6.24, 26.31], [1.12, 0.2, 47.18], [1.31, 3.92, 46.87], [1.13, 6.03, 46.35], [4.96, 5.88, 46.17], [2.99, 5.95, 45.67], [6.87, 5.52, 45.33], [1.07, 7.25, 44.61], [4.93, 6.6, 44.12], [2.91, 6.87, 43.74], [6.87, 6.73, 43.44], [2.7, 4.93, 43.12], [7.19, 4.77, 42.54], [1.38, 6.96, 42.15], [5.92, 6.79, 41.48], [1.66, 5.0, 41.28], [5.64, 4.78, 40.85], [3.62, 5.29, 40.63], [0.1, 4.45, 39.88], [1.6, 6.59, 39.69], [5.55, 5.75, 38.94], [3.53, 6.26, 38.73], [0.04, 6.04, 38.3], [6.98, 0.43, 38.1], [0.35, 4.08, 37.35], [1.98, 6.3, 37.15], [6.54, 6.14, 36.41], [2.28, 4.35, 36.21], [6.26, 4.13, 35.78], [0.51, 0.82, 35.56], [0.73, 3.8, 34.81], [2.22, 5.94, 34.62], [6.17, 5.1, 33.87], [0.42, 1.79, 33.66], [0.66, 5.39, 33.23], [0.14, 7.42, 33.03], [0.99, 3.42, 32.32], [2.61, 5.64, 32.05], [7.19, 5.49, 31.35], [6.67, 7.5, 31.14], [6.97, 3.46, 30.75], [1.16, 0.15, 30.54], [1.41, 3.21, 29.83], [2.87, 5.3, 29.43], [6.85, 4.44, 28.83], [1.04, 0.96, 28.52], [1.27, 4.56, 28.17], [0.81, 6.72, 27.89], [5.52, 0.82, 26.87], [4.85, 4.02, 47.18], [5.04, 0.1, 46.87], [4.86, 2.21, 46.35], [1.23, 2.06, 46.17], [6.72, 2.13, 45.67], [3.14, 1.7, 45.33], [4.8, 3.43, 44.61], [1.2, 2.78, 44.12], [6.64, 3.05, 43.74], [3.14, 2.91, 43.44], [6.43, 1.12, 43.12], [3.46, 0.96, 42.54], [5.11, 3.14, 42.15], [2.19, 2.97, 41.48], [5.4, 1.18, 41.28], [1.91, 0.96, 40.85], [7.35, 1.47, 40.63], [3.84, 0.63, 39.88], [5.33, 2.77, 39.69], [1.82, 1.93, 38.94], [7.26, 2.44, 38.73], [3.78, 2.22, 38.3], [3.25, 4.25, 38.1], [4.08, 0.26, 37.35], [5.71, 2.49, 37.15], [2.81, 2.32, 36.41], [6.02, 0.53, 36.21], [2.53, 0.31, 35.78], [4.24, 4.64, 35.56], [4.46, 7.62, 34.81], [5.95, 2.12, 34.62], [2.44, 1.28, 33.87], [4.15, 5.61, 33.66], [4.4, 1.57, 33.23], [3.87, 3.6, 33.03], [4.7, 7.23, 32.27], [6.34, 1.83, 32.09], [3.53, 1.66, 31.27], [2.98, 3.7, 31.1], [3.15, 7.24, 30.67], [4.94, 4.04, 30.53], [5.12, 6.98, 29.68], [6.66, 1.54, 29.58], [3.02, 0.61, 28.78], [4.87, 4.97, 28.6], [4.9, 1.34, 28.51], [4.18, 3.19, 28.1], [1.1, 2.62, 27.32]], "largest_force_eV_per_A": 0.036}, "notes_on_the_results": {"warnings": ["In the slab of HfZrO₄, the elements' potentials have shifted from the bulk's by amounts that differ by 0.34 eV, and their mean places its edges.", "HfZrO₄'s bare levels, and so the dipole, are those of its partly filled plane, and may be far from a real surface's. So may the line-up, where the crystals hardly bond.", "The joined cell has rearranged, moving an atom of O in HfZrO₄ by 1.9 Å, and another search could end elsewhere.", "The crystals have begun to react or mix, and the values include that. These atoms have lost at least half of their shortest bonds to their own crystal, and are bonded to the other: 1 O of HfZrO₄ (from Zr to Rb).", "Alone, the slab of HfZrO₄ has rearranged, moving an atom of O by 1.9 Å. Its bare levels are that slab's, and the work is measured against it."]}, "run_times": ["structure search with the learned potential PET-MAD and D3 (136 atoms): 448 s on 16 vCPUs (AMD EPYC).", "r²SCAN+rVV10 potentials and edges of a bulk crystal in our DFT code, 2 runs (10 to 12 atoms): 6 to 9 s each on 16 vCPUs (AMD EPYC).", "HSE06 band edges of a bulk crystal in our DFT code, 2 runs (10 to 12 atoms): 9 to 13 s each on 16 vCPUs (AMD EPYC).", "r²SCAN+rVV10 relaxation of a slab in our DFT code, 7 runs (40 to 136 atoms): 57 to 280 s each on 16 vCPUs (AMD EPYC, Intel Xeon).", "r²SCAN+rVV10 single point of a slab in our DFT code, 7 runs (40 to 136 atoms): 31 to 307 s each on 16 vCPUs (AMD EPYC, Intel Xeon)."]}